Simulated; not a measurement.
{"series": "Thermal ALD from [CuCl]3 and Al(C2H5)3", "what_changes": "the film or its face", "about": "These values are gathered from the members' own records, and the series may have further members that aren't given here. A pair of members is compared in the methods that have both. The methods disagree on it if two put it in opposite orders, each by more than any stated margin, and it's otherwise too close to tell if one is within that margin. Signs are counted likewise. A percentage is null where the mean size is within the margin. Agreement between methods doesn't show that they're right.", "quantities": [{"quantity": "the lowest temperature at which the film grows, limited or not, in K", "methods_and_checks": ["Our own mean-field simulations of thermal ALD on one face of the film, every 25 °C from 50 to 650 °C, with rate constants from plane-wave DFT: rev-vdW-DF2's structures and vibrations, and each functional's single points. Doses are 10 Pa of the precursor for 2 s and 100 Pa of each co-reactant for 10 s. optB88-vdW is close kin to rev-vdW-DF2, and RPBE has no dispersion, which can give a molecule a false barrier to landing. The model has only the film's own surface and buries free carbon only where a quantity says so, so it can miss the decomposition that ends a real window. It assumes that by-products never return, so that an uphill cycle can run, that a dose of Si or B limits itself, and that just one layer of a compound film can react in a cycle, and mixes freely. It also assumes that H and a co-reactant's own species don't crowd the precursor's, though in DFT's layers they do. Many windows rest on that, so a note gives rev-vdW-DF2's value with shared crowding where it differs. Each cycle has its own list of steps, whose choice can change a carbon-bearing precursor's growth hundreds of times, and decide whether there is any. A full layer can jam, since a step's products need their whole size in it, which can give a false lack of growth. Growth can be very sensitive to those sizes: making one residue 7% smaller cut one cycle's a hundredfold, and giving fragments that differ only in H their own sizes, in place of one, moved some onsets by over 200 K, in several functionals alike. Growth counts as the film's where it's near its composition, the precursor doesn't go on depositing with its residues, and no one foreign solid stays favoured, with over one atom a nm² of its foreign elements on the face, through all the doses (in unlimited growth, the precursor's) of the last cycle, or of most of the last ones where they swing. One usually is after some dose, so a real film may be impure. Growth doesn't count as self-limited where a longer dose of the precursor, or of a co-reactant with Al or Zn, was found to raise the deposit steeply, to several layers. All four functionals put every checked deposition from a halide, a carbonyl or RuO4 too far uphill, by about half of its enthalpy's mean size, so a lack of growth, or etching, may be false even where they agree. This model missed our pass mark against published processes (70% of each outcome right, and temperatures within 50 K, better than guessing their median and 75% in order). So did an earlier version, whose cases guided its changes. It ran at its own doses, on flat faces, and is fitted to no case, but wasn't built blind to any. Growth counted, self-limited or not, at any temperature that the paper tried, unless one foreign solid stayed favoured. The figures are rev-vdW-DF2's. Its new cases are too few for a pass. Of 6 processes that grew the metal, it grew it in 3, but all of those are just old cases with one more dose. In 6 that grew an oxide or a nitride, it grew no metal, but nothing else either. For 7 precursors, its temperatures of decomposition were a mean 219 K from the published ones (42% of the absolute temperature; +162 K with its sign), or 120 K (23%; +40 K) if their carbon can become graphite, against 85 K for guessing their median. Many of the published ones are only upper bounds, and one is disputed. On the old cases, which are no test of the changes, it grew the metal in 19 of the 24 that did (RPBE in 4, and rev-vdW-DF2 in 2 if every adsorbate crowds every other), and wrongly in 3 of the 11 that didn't. It was off by 78 K (16%; +58 K) in 18 lowest reported temperatures of growth, against 47 K for guessing, and by 267 K (50%; +255 K) in 8 of decomposition, or 126 K (24%; +37 K) with graphite, against 86 K. Temperatures outside 50 to 650 °C count as those ends, and without graphite 9 of the 15 precursors didn't decompose below 650 °C. Most of the processes that grew the metal burn the ligands of Ru, Rh or Ir, and none confirms the model's growth from a chloride, or of a silicide or an aluminide. The model also missed our pass mark on published processes for Co, Cu, Ni, Pt, W and four nitrides, with no silicide or aluminide among them. They were listed beforehand, but the model was then changed after runs on closely related cycles, and a few weren't calculated. In rev-vdW-DF2 it grew the metal in 13 of 15 that did (7 if every adsorbate crowds every other, and 4 in RPBE), though two of those were only a Cu precursor's own decomposition. The count stayed at 13 until more of nitrogen's steps were added, which made it 14, but that came after these results had been seen, so the gain is no test. It grew the metal in just 2 of 12 more that had been set aside as poorer tests. It grew a conducting nitride in 2 of 10 that did, and only from 450 °C. Of 28 that gave an oxide, another nitride or nothing, it wrongly grew the conductor in 11 (4 with that crowding), and nothing in 14. With O₂ or O₃ as the only co-reactant, all 12 processes of Co, Cu, Ni and W really gave oxides, but it gave the metal in 7. It was off by a mean 122 K (23% of the absolute temperature; +89 K with its sign) in 11 lowest reported temperatures of growth, most of all on the nitrides, against 79 K for guessing their median. In 11 temperatures of decomposition, many only bounds and none on Cu or Ni, it was off by 264 K (51%; +264 K), or 135 K (26%; +84 K) with graphite, against 66 K. Those figures count as 650 °C the 2 that didn't grow below that, and the 7 that didn't decompose (1 with graphite)."], "members": [{"member": "η₂-CuAl(001)", "note": "None up to 923 K in rev-vdW-DF2. For this halide the functionals may err downhill. rev-vdW-DF2's enthalpy of 1/4 [CuCl]4(g) → Cu(s) + 1/2 Cl2(g) at 25 °C is 0.72 eV, 28% under ωB97M-V's 1.00 (which uses the metal's measured sublimation), and optB88-vdW's is near it. So their growth, above all by the precursor alone, may be false or begin too cold. Any metal from the precursor by itself grows at this compound face's rates, though it would soon cover the face, so such growth may be false. In rev-vdW-DF2 CuCl's dose is over 10,000 times its vapour pressure at 50 °C, so it would probably just condense there. The model doesn't let it, so any growth there may be false. At 275 °C in r²SCAN+rVV10 the cycles don't settle, but swing, and their mean is given. Such swings need the model's uniform layer, and may not be real. In rev-vdW-DF2 at 200 to 400 °C a dose converts or removes nearly all of the main solid in the one layer within reach, so with a deeper reach it might go on. Near or below the simulated amounts of Cl*, DFT's layers rebuild the face or react, so their saturation is unsure, and a real face may go on reacting.", "r²SCAN+rVV10": 548.0, "optB88-vdW": 523.0, "RPBE": 573.0}, {"member": "θ-CuAl₂(001)", "note": "None up to 923 K in RPBE. With shared crowding, none. The cycles already deposit from 548 K in optB88-vdW (solid C), and only the favouring of that solid keeps this from counting. How much of it would form wasn't calculated. For this halide the functionals may err downhill. rev-vdW-DF2's enthalpy of 1/4 [CuCl]4(g) → Cu(s) + 1/2 Cl2(g) at 25 °C is 0.72 eV, 28% under ωB97M-V's 1.00 (which uses the metal's measured sublimation), and optB88-vdW's is near it. So their growth, above all by the precursor alone, may be false or begin too cold. Any metal from the precursor by itself grows at this compound face's rates, though it would soon cover the face, so such growth may be false. In rev-vdW-DF2 CuCl's dose is over 10,000 times its vapour pressure at 50 °C, so it would probably just condense there. The model doesn't let it, so any growth there may be false. Growth counts as self-limited at 250 °C in rev-vdW-DF2, though it's unlimited at a lower temperature. Only thresholds tell the two apart, so it may still rise in step with the dose. At 225, 275 and 350 °C in rev-vdW-DF2; 200 °C in optB88-vdW the cycles don't settle, but swing, and their mean is given. Such swings need the model's uniform layer, and may not be real. In rev-vdW-DF2 at 175 to 400 °C a dose converts or removes nearly all of the main solid in the one layer within reach, so with a deeper reach it might go on. Near or below the simulated amounts of Cu*, C2H5*, CH* and Cl*, DFT's layers rebuild the face or react, so their saturation is unsure, and a real face may go on reacting.", "rev-vdW-DF2": 598.0, "r²SCAN+rVV10": 698.0, "optB88-vdW": 623.0}, {"member": "θ-CuAl₂(101)", "note": "None up to 923 K in r²SCAN+rVV10, optB88-vdW and RPBE. With shared crowding, none. The cycles already deposit from 598 K in r²SCAN+rVV10 (solid C), and only the favouring of that solid keeps this from counting. How much of it would form wasn't calculated. For this halide the functionals may err downhill. rev-vdW-DF2's enthalpy of 1/4 [CuCl]4(g) → Cu(s) + 1/2 Cl2(g) at 25 °C is 0.72 eV, 28% under ωB97M-V's 1.00 (which uses the metal's measured sublimation), and optB88-vdW's is near it. So their growth, above all by the precursor alone, may be false or begin too cold. Any metal from the precursor by itself grows at this compound face's rates, though it would soon cover the face, so such growth may be false. In rev-vdW-DF2 CuCl's dose is over 10,000 times its vapour pressure at 50 °C, so it would probably just condense there. The model doesn't let it, so any growth there may be false. At 250 °C in rev-vdW-DF2 the cycles don't settle, but swing, and their mean is given. Such swings need the model's uniform layer, and may not be real. In rev-vdW-DF2 at 200 to 400 °C a dose converts or removes nearly all of the main solid in the one layer within reach, so with a deeper reach it might go on. Near or below the simulated amounts of Cu*, C* and Cl*, DFT's layers rebuild the face or react, so their saturation is unsure, and a real face may go on reacting.", "rev-vdW-DF2": 548.0}], "agreement": {"margin": 25.0, "all methods but RPBE": {"on_each_member's_sign": {"agree": 2, "disagree": 0}, "on_each_pair's_order": {"agree": 1, "disagree": 0}}, "all methods": {"on_each_member's_sign": {"agree": 2, "disagree": 0}, "on_each_pair's_order": {"agree": 1, "disagree": 0}}, "optB88-vdW against r²SCAN+rVV10": {"on_each_member's_sign": {"agree": 2, "disagree": 0}, "on_each_pair's_order": {"agree": 1, "disagree": 0}, "mean_difference": -50.0, "mean_absolute_difference_as_percent_of_the_mean_size": 8.0, "mean_absolute_difference_in_changes_between_members_as_percent_of_their_mean_size": 33.3}}}, {"quantity": "the lowest temperature at which the precursor by itself goes on depositing its metal, or a carbide, nitride, oxide or phosphide of it, in K", "methods_and_checks": ["Our own mean-field simulations of thermal ALD on one face of the film, every 25 °C from 50 to 650 °C, with rate constants from plane-wave DFT: rev-vdW-DF2's structures and vibrations, and each functional's single points. Doses are 10 Pa of the precursor for 2 s and 100 Pa of each co-reactant for 10 s. optB88-vdW is close kin to rev-vdW-DF2, and RPBE has no dispersion, which can give a molecule a false barrier to landing. The model has only the film's own surface and buries free carbon only where a quantity says so, so it can miss the decomposition that ends a real window. It assumes that by-products never return, so that an uphill cycle can run, that a dose of Si or B limits itself, and that just one layer of a compound film can react in a cycle, and mixes freely. It also assumes that H and a co-reactant's own species don't crowd the precursor's, though in DFT's layers they do. Many windows rest on that, so a note gives rev-vdW-DF2's value with shared crowding where it differs. Each cycle has its own list of steps, whose choice can change a carbon-bearing precursor's growth hundreds of times, and decide whether there is any. A full layer can jam, since a step's products need their whole size in it, which can give a false lack of growth. Growth can be very sensitive to those sizes: making one residue 7% smaller cut one cycle's a hundredfold, and giving fragments that differ only in H their own sizes, in place of one, moved some onsets by over 200 K, in several functionals alike. Growth counts as the film's where it's near its composition, the precursor doesn't go on depositing with its residues, and no one foreign solid stays favoured, with over one atom a nm² of its foreign elements on the face, through all the doses (in unlimited growth, the precursor's) of the last cycle, or of most of the last ones where they swing. One usually is after some dose, so a real film may be impure. Growth doesn't count as self-limited where a longer dose of the precursor, or of a co-reactant with Al or Zn, was found to raise the deposit steeply, to several layers. All four functionals put every checked deposition from a halide, a carbonyl or RuO4 too far uphill, by about half of its enthalpy's mean size, so a lack of growth, or etching, may be false even where they agree. This model missed our pass mark against published processes (70% of each outcome right, and temperatures within 50 K, better than guessing their median and 75% in order). So did an earlier version, whose cases guided its changes. It ran at its own doses, on flat faces, and is fitted to no case, but wasn't built blind to any. Growth counted, self-limited or not, at any temperature that the paper tried, unless one foreign solid stayed favoured. The figures are rev-vdW-DF2's. Its new cases are too few for a pass. Of 6 processes that grew the metal, it grew it in 3, but all of those are just old cases with one more dose. In 6 that grew an oxide or a nitride, it grew no metal, but nothing else either. For 7 precursors, its temperatures of decomposition were a mean 219 K from the published ones (42% of the absolute temperature; +162 K with its sign), or 120 K (23%; +40 K) if their carbon can become graphite, against 85 K for guessing their median. Many of the published ones are only upper bounds, and one is disputed. On the old cases, which are no test of the changes, it grew the metal in 19 of the 24 that did (RPBE in 4, and rev-vdW-DF2 in 2 if every adsorbate crowds every other), and wrongly in 3 of the 11 that didn't. It was off by 78 K (16%; +58 K) in 18 lowest reported temperatures of growth, against 47 K for guessing, and by 267 K (50%; +255 K) in 8 of decomposition, or 126 K (24%; +37 K) with graphite, against 86 K. Temperatures outside 50 to 650 °C count as those ends, and without graphite 9 of the 15 precursors didn't decompose below 650 °C. Most of the processes that grew the metal burn the ligands of Ru, Rh or Ir, and none confirms the model's growth from a chloride, or of a silicide or an aluminide. The model also missed our pass mark on published processes for Co, Cu, Ni, Pt, W and four nitrides, with no silicide or aluminide among them. They were listed beforehand, but the model was then changed after runs on closely related cycles, and a few weren't calculated. In rev-vdW-DF2 it grew the metal in 13 of 15 that did (7 if every adsorbate crowds every other, and 4 in RPBE), though two of those were only a Cu precursor's own decomposition. The count stayed at 13 until more of nitrogen's steps were added, which made it 14, but that came after these results had been seen, so the gain is no test. It grew the metal in just 2 of 12 more that had been set aside as poorer tests. It grew a conducting nitride in 2 of 10 that did, and only from 450 °C. Of 28 that gave an oxide, another nitride or nothing, it wrongly grew the conductor in 11 (4 with that crowding), and nothing in 14. With O₂ or O₃ as the only co-reactant, all 12 processes of Co, Cu, Ni and W really gave oxides, but it gave the metal in 7. It was off by a mean 122 K (23% of the absolute temperature; +89 K with its sign) in 11 lowest reported temperatures of growth, most of all on the nitrides, against 79 K for guessing their median. In 11 temperatures of decomposition, many only bounds and none on Cu or Ni, it was off by 264 K (51%; +264 K), or 135 K (26%; +84 K) with graphite, against 66 K. Those figures count as 650 °C the 2 that didn't grow below that, and the 7 that didn't decompose (1 with graphite)."], "members": [{"member": "η₂-CuAl(001)", "note": "None up to 923 K in RPBE. For this halide the functionals may err downhill. rev-vdW-DF2's enthalpy of 1/4 [CuCl]4(g) → Cu(s) + 1/2 Cl2(g) at 25 °C is 0.72 eV, 28% under ωB97M-V's 1.00 (which uses the metal's measured sublimation), and optB88-vdW's is near it. So their growth, above all by the precursor alone, may be false or begin too cold. Any metal from the precursor by itself grows at this compound face's rates, though it would soon cover the face, so such growth may be false. In rev-vdW-DF2 CuCl's dose is over 10,000 times its vapour pressure at 50 °C, so it would probably just condense there. The model doesn't let it, so any growth there may be false. Near or below the simulated amounts of Cl*, DFT's layers rebuild the face or react, so their saturation is unsure, and a real face may go on reacting.", "rev-vdW-DF2": 748.0, "r²SCAN+rVV10": 798.0, "optB88-vdW": 798.0}, {"member": "θ-CuAl₂(001)", "note": "None up to 923 K in RPBE. For this halide the functionals may err downhill. rev-vdW-DF2's enthalpy of 1/4 [CuCl]4(g) → Cu(s) + 1/2 Cl2(g) at 25 °C is 0.72 eV, 28% under ωB97M-V's 1.00 (which uses the metal's measured sublimation), and optB88-vdW's is near it. So their growth, above all by the precursor alone, may be false or begin too cold. Any metal from the precursor by itself grows at this compound face's rates, though it would soon cover the face, so such growth may be false. In rev-vdW-DF2 CuCl's dose is over 10,000 times its vapour pressure at 50 °C, so it would probably just condense there. The model doesn't let it, so any growth there may be false. Near or below the simulated amounts of Cu* and Cl*, DFT's layers rebuild the face or react, so their saturation is unsure, and a real face may go on reacting.", "rev-vdW-DF2": 748.0, "r²SCAN+rVV10": 798.0, "optB88-vdW": 798.0}, {"member": "θ-CuAl₂(101)", "note": "None up to 923 K in RPBE. For this halide the functionals may err downhill. rev-vdW-DF2's enthalpy of 1/4 [CuCl]4(g) → Cu(s) + 1/2 Cl2(g) at 25 °C is 0.72 eV, 28% under ωB97M-V's 1.00 (which uses the metal's measured sublimation), and optB88-vdW's is near it. So their growth, above all by the precursor alone, may be false or begin too cold. Any metal from the precursor by itself grows at this compound face's rates, though it would soon cover the face, so such growth may be false. In rev-vdW-DF2 CuCl's dose is over 10,000 times its vapour pressure at 50 °C, so it would probably just condense there. The model doesn't let it, so any growth there may be false. Near or below the simulated amounts of Cu* and Cl*, DFT's layers rebuild the face or react, so their saturation is unsure, and a real face may go on reacting.", "rev-vdW-DF2": 748.0, "r²SCAN+rVV10": 798.0, "optB88-vdW": 798.0}], "agreement": {"margin": 25.0, "all methods": {"on_each_member's_sign": {"agree": 3, "disagree": 0}, "on_each_pair's_order": {"agree": 0, "disagree": 0, "too_close_to_tell": 3}}, "r²SCAN+rVV10 against rev-vdW-DF2": {"on_each_member's_sign": {"agree": 3, "disagree": 0}, "on_each_pair's_order": {"agree": 0, "disagree": 0, "too_close_to_tell": 3}, "mean_difference": 50.0, "mean_absolute_difference_as_percent_of_the_mean_size": 6.7, "mean_absolute_difference_in_changes_between_members_as_percent_of_their_mean_size": null}, "optB88-vdW against rev-vdW-DF2": {"on_each_member's_sign": {"agree": 3, "disagree": 0}, "on_each_pair's_order": {"agree": 0, "disagree": 0, "too_close_to_tell": 3}, "mean_difference": 50.0, "mean_absolute_difference_as_percent_of_the_mean_size": 6.7, "mean_absolute_difference_in_changes_between_members_as_percent_of_their_mean_size": null}}}, {"quantity": "the width of the film's window of self-limited growth up to 400 °C, in K (25 for each temperature in it)", "methods_and_checks": ["Our own mean-field simulations of thermal ALD on one face of the film, every 25 °C from 50 to 650 °C, with rate constants from plane-wave DFT: rev-vdW-DF2's structures and vibrations, and each functional's single points. Doses are 10 Pa of the precursor for 2 s and 100 Pa of each co-reactant for 10 s. optB88-vdW is close kin to rev-vdW-DF2, and RPBE has no dispersion, which can give a molecule a false barrier to landing. The model has only the film's own surface and buries free carbon only where a quantity says so, so it can miss the decomposition that ends a real window. It assumes that by-products never return, so that an uphill cycle can run, that a dose of Si or B limits itself, and that just one layer of a compound film can react in a cycle, and mixes freely. It also assumes that H and a co-reactant's own species don't crowd the precursor's, though in DFT's layers they do. Many windows rest on that, so a note gives rev-vdW-DF2's value with shared crowding where it differs. Each cycle has its own list of steps, whose choice can change a carbon-bearing precursor's growth hundreds of times, and decide whether there is any. A full layer can jam, since a step's products need their whole size in it, which can give a false lack of growth. Growth can be very sensitive to those sizes: making one residue 7% smaller cut one cycle's a hundredfold, and giving fragments that differ only in H their own sizes, in place of one, moved some onsets by over 200 K, in several functionals alike. Growth counts as the film's where it's near its composition, the precursor doesn't go on depositing with its residues, and no one foreign solid stays favoured, with over one atom a nm² of its foreign elements on the face, through all the doses (in unlimited growth, the precursor's) of the last cycle, or of most of the last ones where they swing. One usually is after some dose, so a real film may be impure. Growth doesn't count as self-limited where a longer dose of the precursor, or of a co-reactant with Al or Zn, was found to raise the deposit steeply, to several layers. All four functionals put every checked deposition from a halide, a carbonyl or RuO4 too far uphill, by about half of its enthalpy's mean size, so a lack of growth, or etching, may be false even where they agree. This model missed our pass mark against published processes (70% of each outcome right, and temperatures within 50 K, better than guessing their median and 75% in order). So did an earlier version, whose cases guided its changes. It ran at its own doses, on flat faces, and is fitted to no case, but wasn't built blind to any. Growth counted, self-limited or not, at any temperature that the paper tried, unless one foreign solid stayed favoured. The figures are rev-vdW-DF2's. Its new cases are too few for a pass. Of 6 processes that grew the metal, it grew it in 3, but all of those are just old cases with one more dose. In 6 that grew an oxide or a nitride, it grew no metal, but nothing else either. For 7 precursors, its temperatures of decomposition were a mean 219 K from the published ones (42% of the absolute temperature; +162 K with its sign), or 120 K (23%; +40 K) if their carbon can become graphite, against 85 K for guessing their median. Many of the published ones are only upper bounds, and one is disputed. On the old cases, which are no test of the changes, it grew the metal in 19 of the 24 that did (RPBE in 4, and rev-vdW-DF2 in 2 if every adsorbate crowds every other), and wrongly in 3 of the 11 that didn't. It was off by 78 K (16%; +58 K) in 18 lowest reported temperatures of growth, against 47 K for guessing, and by 267 K (50%; +255 K) in 8 of decomposition, or 126 K (24%; +37 K) with graphite, against 86 K. Temperatures outside 50 to 650 °C count as those ends, and without graphite 9 of the 15 precursors didn't decompose below 650 °C. Most of the processes that grew the metal burn the ligands of Ru, Rh or Ir, and none confirms the model's growth from a chloride, or of a silicide or an aluminide. The model also missed our pass mark on published processes for Co, Cu, Ni, Pt, W and four nitrides, with no silicide or aluminide among them. They were listed beforehand, but the model was then changed after runs on closely related cycles, and a few weren't calculated. In rev-vdW-DF2 it grew the metal in 13 of 15 that did (7 if every adsorbate crowds every other, and 4 in RPBE), though two of those were only a Cu precursor's own decomposition. The count stayed at 13 until more of nitrogen's steps were added, which made it 14, but that came after these results had been seen, so the gain is no test. It grew the metal in just 2 of 12 more that had been set aside as poorer tests. It grew a conducting nitride in 2 of 10 that did, and only from 450 °C. Of 28 that gave an oxide, another nitride or nothing, it wrongly grew the conductor in 11 (4 with that crowding), and nothing in 14. With O₂ or O₃ as the only co-reactant, all 12 processes of Co, Cu, Ni and W really gave oxides, but it gave the metal in 7. It was off by a mean 122 K (23% of the absolute temperature; +89 K with its sign) in 11 lowest reported temperatures of growth, most of all on the nitrides, against 79 K for guessing their median. In 11 temperatures of decomposition, many only bounds and none on Cu or Ni, it was off by 264 K (51%; +264 K), or 135 K (26%; +84 K) with graphite, against 66 K. Those figures count as 650 °C the 2 that didn't grow below that, and the 7 that didn't decompose (1 with graphite)."], "members": [{"member": "η₂-CuAl(001)", "note": "For this halide the functionals may err downhill. rev-vdW-DF2's enthalpy of 1/4 [CuCl]4(g) → Cu(s) + 1/2 Cl2(g) at 25 °C is 0.72 eV, 28% under ωB97M-V's 1.00 (which uses the metal's measured sublimation), and optB88-vdW's is near it. So their growth, above all by the precursor alone, may be false or begin too cold. Any metal from the precursor by itself grows at this compound face's rates, though it would soon cover the face, so such growth may be false. In rev-vdW-DF2 CuCl's dose is over 10,000 times its vapour pressure at 50 °C, so it would probably just condense there. The model doesn't let it, so any growth there may be false. At 275 °C in r²SCAN+rVV10 the cycles don't settle, but swing, and their mean is given. Such swings need the model's uniform layer, and may not be real. In rev-vdW-DF2 at 200 to 400 °C a dose converts or removes nearly all of the main solid in the one layer within reach, so with a deeper reach it might go on. Near or below the simulated amounts of Cl*, DFT's layers rebuild the face or react, so their saturation is unsure, and a real face may go on reacting.", "rev-vdW-DF2": 0.0, "r²SCAN+rVV10": 0.0, "optB88-vdW": 0.0, "RPBE": 0.0}, {"member": "θ-CuAl₂(001)", "note": "For this halide the functionals may err downhill. rev-vdW-DF2's enthalpy of 1/4 [CuCl]4(g) → Cu(s) + 1/2 Cl2(g) at 25 °C is 0.72 eV, 28% under ωB97M-V's 1.00 (which uses the metal's measured sublimation), and optB88-vdW's is near it. So their growth, above all by the precursor alone, may be false or begin too cold. Any metal from the precursor by itself grows at this compound face's rates, though it would soon cover the face, so such growth may be false. In rev-vdW-DF2 CuCl's dose is over 10,000 times its vapour pressure at 50 °C, so it would probably just condense there. The model doesn't let it, so any growth there may be false. Growth counts as self-limited at 250 °C in rev-vdW-DF2, though it's unlimited at a lower temperature. Only thresholds tell the two apart, so it may still rise in step with the dose. At 225, 275 and 350 °C in rev-vdW-DF2; 200 °C in optB88-vdW the cycles don't settle, but swing, and their mean is given. Such swings need the model's uniform layer, and may not be real. In rev-vdW-DF2 at 175 to 400 °C a dose converts or removes nearly all of the main solid in the one layer within reach, so with a deeper reach it might go on. Near or below the simulated amounts of Cu*, C2H5*, CH* and Cl*, DFT's layers rebuild the face or react, so their saturation is unsure, and a real face may go on reacting.", "rev-vdW-DF2": 0.0, "r²SCAN+rVV10": 0.0, "optB88-vdW": 0.0, "RPBE": 0.0}, {"member": "θ-CuAl₂(101)", "note": "For this halide the functionals may err downhill. rev-vdW-DF2's enthalpy of 1/4 [CuCl]4(g) → Cu(s) + 1/2 Cl2(g) at 25 °C is 0.72 eV, 28% under ωB97M-V's 1.00 (which uses the metal's measured sublimation), and optB88-vdW's is near it. So their growth, above all by the precursor alone, may be false or begin too cold. Any metal from the precursor by itself grows at this compound face's rates, though it would soon cover the face, so such growth may be false. In rev-vdW-DF2 CuCl's dose is over 10,000 times its vapour pressure at 50 °C, so it would probably just condense there. The model doesn't let it, so any growth there may be false. At 250 °C in rev-vdW-DF2 the cycles don't settle, but swing, and their mean is given. Such swings need the model's uniform layer, and may not be real. In rev-vdW-DF2 at 200 to 400 °C a dose converts or removes nearly all of the main solid in the one layer within reach, so with a deeper reach it might go on. Near or below the simulated amounts of Cu*, C* and Cl*, DFT's layers rebuild the face or react, so their saturation is unsure, and a real face may go on reacting.", "rev-vdW-DF2": 0.0, "r²SCAN+rVV10": 0.0, "optB88-vdW": 0.0, "RPBE": 0.0}], "agreement": {"margin": 25.0, "all methods but RPBE": {"on_each_member's_sign": {"agree": 0, "disagree": 0, "too_close_to_tell": 3}, "on_each_pair's_order": {"agree": 0, "disagree": 0, "too_close_to_tell": 3}}, "all methods": {"on_each_member's_sign": {"agree": 0, "disagree": 0, "too_close_to_tell": 3}, "on_each_pair's_order": {"agree": 0, "disagree": 0, "too_close_to_tell": 3}}, "r²SCAN+rVV10 against rev-vdW-DF2": {"on_each_member's_sign": {"agree": 0, "disagree": 0, "too_close_to_tell": 3}, "on_each_pair's_order": {"agree": 0, "disagree": 0, "too_close_to_tell": 3}, "mean_difference": 0.0, "mean_absolute_difference_as_percent_of_the_mean_size": null, "mean_absolute_difference_in_changes_between_members_as_percent_of_their_mean_size": null}, "optB88-vdW against rev-vdW-DF2": {"on_each_member's_sign": {"agree": 0, "disagree": 0, "too_close_to_tell": 3}, "on_each_pair's_order": {"agree": 0, "disagree": 0, "too_close_to_tell": 3}, "mean_difference": 0.0, "mean_absolute_difference_as_percent_of_the_mean_size": null, "mean_absolute_difference_in_changes_between_members_as_percent_of_their_mean_size": null}, "RPBE against rev-vdW-DF2": {"on_each_member's_sign": {"agree": 0, "disagree": 0, "too_close_to_tell": 3}, "on_each_pair's_order": {"agree": 0, "disagree": 0, "too_close_to_tell": 3}, "mean_difference": 0.0, "mean_absolute_difference_as_percent_of_the_mean_size": null, "mean_absolute_difference_in_changes_between_members_as_percent_of_their_mean_size": null}}}]}